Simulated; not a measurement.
{"material": "amorphous Si₆₉Sr₃₁ oxynitride with 31% N", "family": "silicate, aluminate and oxynitride glasses", "design": {"Al": 0, "Mg": 0, "Sr": 31, "La": 0, "Y": 0, "Sc": 0, "Ta": 0, "Ti": 0, "nitrogen": 31}, "nominal_atomic_percent": {"Si": 28.01, "Sr": 12.59, "O": 40.99, "N": 18.41}, "method": "One small cell of this glass, which a learned potential quenched from the melt. r²SCAN in the DFT code relaxed the atoms without spin, in a cell whose volume the potential had set, and HSE06 was run on the result. A gap lies between a cell's highest filled and lowest empty levels at Γ, so tail and defect states count. The formation energy is from the elements' crystals and O₂ and N₂ molecules, with no correction. The quench is many orders of magnitude faster than any real melt's, and the glass has no hydrogen or pores, so a deposited film may be denser or lighter. This composition may crystallise, unmix or lose nitrogen when it is really melted.", "check_against_measurements": "None of these values has been checked against measurements.", "atoms_in_the_cell": {"N": 14, "O": 31, "Si": 21, "Sr": 10}, "shows_crystalline_order": false, "formation_energy_ev_per_atom": -2.452, "r2scan_gap_ev": 3.298, "hse06_gap_ev": 4.202, "relaxation": {"converged": true, "steps": 9, "energy_change_ev": -0.159, "largest_force_left_ev_per_angstrom": 0.051}, "structure_from_the_learned_potential": {"cubic_cell_side_angstrom": 10.265, "positions_angstrom": {"N": [[1.47, 9.938, 4.74], [9.468, 9.429, 3.113], [9.34, 2.396, 8.838], [7.679, 1.394, 5.432], [5.329, 1.229, 2.514], [0.981, 7.507, 4.821], [7.911, 7.128, 0.043], [1.308, 2.255, 5.619], [5.176, 2.571, 5.974], [8.109, 1.583, 2.586], [1.739, 1.533, 9.663], [9.888, 7.463, 8.205], [7.036, 9.321, 1.805], [8.155, 6.944, 2.837]], "O": [[5.121, 7.911, 0.503], [6.628, 1.045, 7.789], [7.425, 3.546, 7.232], [6.694, 1.345, 0.229], [1.825, 8.856, 7.329], [9.992, 4.234, 6.728], [5.257, 5.268, 5.308], [7.231, 8.666, 4.632], [6.828, 3.602, 3.964], [3.562, 6.605, 8.896], [2.881, 6.76, 1.214], [9.814, 0.664, 0.712], [0.56, 1.504, 2.985], [0.161, 6.613, 1.215], [1.583, 4.232, 0.144], [3.438, 3.455, 8.733], [9.308, 3.385, 4.353], [10.167, 10.136, 8.556], [5.083, 5.292, 0.308], [6.804, 9.311, 9.317], [3.606, 8.321, 5.395], [4.49, 0.437, 9.186], [1.574, 8.652, 2.283], [1.246, 4.671, 4.426], [8.82, 5.079, 8.815], [3.418, 2.604, 1.178], [8.644, 4.771, 1.402], [7.312, 6.852, 7.529], [1.482, 8.461, 9.966], [4.313, 3.689, 3.443], [3.014, 1.393, 3.546]], "Si": [[2.033, 8.597, 5.689], [9.567, 0.676, 2.3], [0.675, 8.77, 3.73], [0.668, 8.693, 8.509], [0.079, 1.274, 9.497], [4.167, 6.579, 0.11], [8.0, 2.389, 4.14], [7.944, 8.56, 3.155], [8.46, 6.696, 8.67], [1.449, 7.557, 1.074], [8.949, 3.682, 7.951], [5.348, 3.744, 4.771], [1.557, 1.278, 4.319], [2.536, 2.991, 10.022], [6.719, 2.158, 6.577], [6.755, 0.759, 1.81], [6.066, 0.511, 9.211], [8.725, 6.367, 1.394], [6.726, 8.328, 0.387], [0.413, 3.627, 5.318], [4.053, 2.268, 2.649]], "Sr": [[5.233, 5.066, 7.88], [1.389, 5.508, 8.407], [7.755, 6.014, 5.134], [6.6, 3.771, 1.185], [8.209, 9.445, 6.912], [0.433, 4.018, 2.164], [3.033, 1.475, 7.405], [3.139, 10.221, 0.785], [5.2, 10.053, 4.647], [3.127, 6.147, 4.115]]}}, "structure_relaxed_by_dft": {"cubic_cell_side_angstrom": 10.265, "positions_angstrom": {"N": [[1.426, 9.946, 4.767], [9.456, 9.416, 3.121], [9.46, 2.488, 8.862], [7.655, 1.368, 5.429], [5.338, 1.167, 2.591], [0.92, 7.521, 4.902], [7.88, 7.113, 0.012], [1.311, 2.283, 5.615], [5.179, 2.562, 6.02], [8.096, 1.567, 2.59], [1.774, 1.568, 9.748], [9.877, 7.527, 8.201], [7.04, 9.305, 1.789], [8.161, 6.924, 2.82]], "O": [[5.111, 7.934, 0.448], [6.694, 1.051, 7.8], [7.451, 3.551, 7.226], [6.629, 1.344, 0.253], [1.833, 8.869, 7.356], [9.996, 4.259, 6.68], [5.214, 5.254, 5.306], [7.232, 8.658, 4.605], [6.806, 3.586, 3.991], [3.545, 6.583, 8.866], [2.88, 6.77, 1.18], [9.795, 0.662, 0.712], [0.535, 1.491, 2.984], [0.142, 6.606, 1.146], [1.705, 4.265, 0.24], [3.45, 3.454, 8.739], [9.276, 3.361, 4.343], [10.233, 10.192, 8.553], [5.093, 5.323, 0.308], [6.833, 9.325, 9.312], [3.553, 8.318, 5.393], [4.512, 0.43, 9.121], [1.576, 8.568, 2.353], [1.197, 4.659, 4.334], [8.863, 5.131, 8.764], [3.569, 2.595, 1.161], [8.583, 4.761, 1.325], [7.332, 6.884, 7.474], [1.488, 8.487, 9.994], [4.309, 3.641, 3.469], [2.982, 1.378, 3.526]], "Si": [[1.991, 8.603, 5.723], [9.553, 0.659, 2.301], [0.647, 8.755, 3.775], [0.679, 8.723, 8.534], [0.118, 1.301, 9.524], [4.162, 6.592, 0.077], [7.974, 2.37, 4.144], [7.939, 8.539, 3.133], [8.455, 6.734, 8.632], [1.437, 7.555, 1.082], [8.976, 3.716, 7.94], [5.325, 3.727, 4.799], [1.53, 1.281, 4.323], [2.607, 3.017, 10.066], [6.737, 2.162, 6.587], [6.745, 0.744, 1.816], [6.084, 0.506, 9.197], [8.697, 6.356, 1.354], [6.727, 8.331, 0.358], [0.4, 3.63, 5.278], [4.061, 2.222, 2.667]], "Sr": [[5.229, 5.075, 7.885], [1.354, 5.474, 8.482], [7.816, 5.979, 5.132], [6.498, 3.795, 1.291], [8.371, 9.484, 6.783], [0.336, 3.925, 2.096], [2.977, 1.493, 7.431], [3.193, 10.192, 0.745], [5.232, 10.025, 4.743], [3.04, 6.16, 4.092]]}}, "run_times": ["a learned potential's quench at 7 K/ps in LAMMPS, 4 melts to a run, 4 runs (401 to 402 atoms): 2,771 to 4,075 s each on 4 vCPUs (AMD EPYC).", "a learned potential's quench of 6 small cells in LAMMPS (79 atoms): 258 s on 4 vCPUs (AMD EPYC).", "r²SCAN relaxation, 6 runs (76 to 84 atoms): 38 to 165 s each on 16 vCPUs (Intel Xeon).", "r²SCAN single point, 6 runs (76 to 84 atoms): 8 to 18 s each on 16 vCPUs (Intel Xeon).", "HSE06 single point, 6 runs (76 to 84 atoms): 19 to 53 s each on 16 vCPUs (Intel Xeon)."]}